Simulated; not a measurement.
{"formula": "La3YV4O16", "space_group": "C222", "property": "band gap", "method": {"name": "HSE06, without phonons or spin–orbit coupling, but for the values that name the coupling", "program": "dft"}, "notes": ["Whether the gap is direct is left open, since the calculated cell is nearly 2 copies of a smaller one, whose bands it folds together."], "values": {"band_gap_eV": 4.56, "gap_type": null, "least_direct_gap_eV": null, "band_gap_with_spin_orbit_eV": 4.56}, "structure": {"cell": {"a": 6.484, "b": 10.388, "c": 10.491}, "sites": [["La", "2a", 0, 0, 0], ["La", "4k", 0.25, 0.25, 0.2551], ["Y", "2c", 0.5, 0, 0.5], ["V", "2b", 0, 0.5, 0], ["V", "2d", 0, 0, 0.5], ["V", "4k", 0.25, 0.25, 0.7393], ["O", "8l", 0.085, 0.1609, 0.8305], ["O", "8l", 0.0845, 0.3429, 0.6507], ["O", "8l", 0.1677, 0.4101, 0.0885], ["O", "8l", 0.1732, 0.0874, 0.4128]], "relaxed_in": "r²SCAN", "starting_structure": "a guess, made by putting other elements into another crystal's structure, and relaxing or resizing it with learned potentials"}, "ground_state": {"method": "r²SCAN", "program": "dft", "energy_above_hull_meV_per_atom": 8, "band_gap_eV": 3.42, "magnetic_order": "none"}, "notes_on_the_results": {"notes": ["Spin–orbit coupling doesn't change the gap in r²SCAN on this structure, and so is taken not to change HSE06's."], "on_the_method": {"known_error": "In our tests on 35 oxides of early transition metals to which it gave over 4 eV, HSE06's gap was always wider than the measured one, mostly an edge of absorption, by 1.0 eV on average."}}, "run_times": {"this_property": ["HSE06 single point with band energies (24 atoms, 18 k-points, bands at 4 k-points): 16 s on 16 vCPUs (AMD EPYC).", "r²SCAN+SOC single point with band energies (24 atoms, 32 k-points, with a search for the band edges over many further k-points): 3.1 min on 16 vCPUs (Intel Xeon).", "Together these used 53 vCPU-minutes.", "Of these, the runs added for a study of the band edges with spin–orbit coupling (methods run: r²SCAN+SOC) used 49 vCPU-minutes.", "A calculation may also rest on runs that weren't added for it."]}}